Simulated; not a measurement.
{"reaction": "TaHCp2 + HBr → TaH2Cp2Br", "what": "Oxidative addition in the gas: the metal inserts into the Br–H bond of HBr.", "abbreviations": {"Cp": "cyclopentadienyl, C5H5"}, "about": "One reaction of two uncharged molecules in the gas. The first is a precursor for atomic layer or chemical vapour deposition, a fragment of one or the product of its earlier exchanges, and the other a co-reactant, etchant, by-product or radical that it may meet. Such reactions run where doses overlap, and are only analogues of those on a surface. The reaction was listed by rule, so the same pair may react faster in another way, and its molecules may never have been made. Each is taken as a monomer, though some, such as BH3 and many of Al's, dimerise. Formulas show which atoms are joined, and no multiple bonds.", "method": {"program": "PySCF 2.15.1, in Gaussian basis sets with density fitting. Elements beyond Kr have scalar-relativistic core potentials, and lighter ones no relativity.", "search": "The learned potential OrbMol-v2 searched each molecule's shapes, conformers and spins. It sought the path from random guesses with the bonds half made, and by drawing the free molecules together, and followed each saddle down on both sides. Isomers of one complex are taken to interconvert freely.", "structures": "The lowest few forms of each molecule and the lowest path's saddles were relaxed in ωB97X-D3(BJ), in def2-TZVP with def2-SVP on C and H. So were that path's intermediates, and the reactants' complex and the deepest one where the potential binds them by over 34 kJ/mol, in one whole spin. That functional also gave the harmonic vibrations (by finite differences), the dipoles, the Mayer bond orders and the Hirshfeld charges, whose free atoms are spherical, spin-restricted Hartree–Fock ones.", "energies": "Single points on those structures in def2-TZVPD, with no counterpoise correction. ωB97M-V is the main method, and each molecule has the spin that is lowest in it. Open shells are unrestricted, and so is a singlet saddle, pair's complex or molecule with a partly filled d shell, where ωB97X-D3(BJ) finds that lower. Those states were tested for stability only in that functional, from which the others start. The d⁰ molecules of Cr, Ru and Os were tested too, unless a doubt says otherwise, but are taken as open shells only where all four functionals prefer that by 8 kJ/mol or more, since exact exchange favours it. Other singlet molecules are restricted and untested. r²SCAN has no exact exchange, and usually puts barriers too low. Spin–orbit coupling is left out, but for the levels of free O, OH and halogen atoms, which are from separate first-order PBE0 runs in our DFT code.", "thermal_terms": "Ideal gases at 1 bar, of rigid rotors with unscaled harmonic vibrations, each in one conformer. The entropy of modes under about 100 cm⁻¹ is damped by Grimme's formula. All the methods share these terms.", "rates": "Transition-state theory from the free reactants over each saddle, with Eckart's tunnelling. That is in series with their meeting, as hard spheres 5 Å across, and with the products' parting, by detailed balance with such a meeting (or for a single product, with its falling apart at kT/h). They're forward rates, in the limit of high pressure, with any complex in a steady state. An error of 10 kJ/mol changes one eightfold at 300 °C. The shared entropies' error can be tenfold too, and isn't in the spread."}, "known_errors": ["Against measurements on small molecules, ωB97M-V missed three of our five marks. Its reaction enthalpies are off by 7 kJ/mol on average (8%) in 27 cases with no transition metal, which passed, and by 20 (24%) in 14 with one, which missed. Its 16 rates of abstraction are off threefold on average, which passed. Its 12 other rates are off twentyfold, and their changes between like cases by 106%, which missed. The worst are its only two of transition metals: Ti(NMe2)4 with NH3 is ten million times too slow, for no known reason, and Fe(CO)4 with H2, which changes spin, 20,000 times too fast. Its 20 activation energies are off by 7 kJ/mol (42%), which missed. In that order CCSD(T), which lacks that Ti case, is off by 6%, 16%, elevenfold, eightfold and 21%. Four more cases have no calculated rate. Nearly all the rates are of silanes and germanes, and none is of Mo, W, Ru, Rh or Ir, nor of an exchange between centres, a silylation, an addition to an oxo or a transfer of O.", "In 47 random cases with a rate, most of them small, a separate search from other random starts gave one over ten times higher in 1 (2%), by 300,000 times, and over ten times lower in 2.", "DFT refines only the potential's lowest saddle for a stage, unless that fails. "], "molecules": {"TaHCp2": {"spin": "triplet", "other_spins_over_it_kJ_mol": {"singlet, as one determinant that mixes spins (⟨S²⟩ is 1.00 in ωB97M-V), so the pure spin's gap can be twice this": {"ωB97M-V": 24.5, "PW6B95-D3(BJ)": 23.0, "PBE0-D3(BJ)": 22.8, "r²SCAN-D4": 19.1}}, "charges_e": ["Ta +0.24"], "dipole_D": 1.9, "symmetry_number": 2}, "HBr": {"spin": "singlet", "reacting_bonds": ["Br–H 1.42 Å, order 0.99"], "charges_e": ["Br -0.10"], "dipole_D": 0.95, "symmetry_number": 1}, "TaH2Cp2Br": {"spin": "singlet", "reacting_bonds": ["Ta–Br 2.66 Å, order 0.82", "Ta–H 1.75 Å, order 0.86"], "charges_e": ["Ta +0.33"], "dipole_D": 6.52, "symmetry_number": 2}}, "the_parted_bond_in_the_product": "Br–H 2.57 Å, order 0.00", "reaction_enthalpy_at_298_K_kJ_mol": {"ωB97M-V": -203.0, "PW6B95-D3(BJ)": -216.1, "PBE0-D3(BJ)": -206.2, "r²SCAN-D4": -203.9, "range": "13.1 kJ/mol, 6% of their mean size", "signs": "agree"}, "of_which_zero_point_kJ_mol": 18.8, "reaction_entropy_at_298_K_J_mol_K": -173.7, "ωB97M-V_reaction_free_energy_at_1_bar_kJ_mol": {"100 °C": -138.0, "200 °C": -120.2, "300 °C": -102.3, "400 °C": -84.4}, "paths": [{"whole_spin": "singlet", "tries": 88, "path": "The lowest found. A lower one may exist.", "stages": [{"no_saddle_in_DFT": "On the potential the free reactants can fall together into the product with no barrier. ωB97X-D3(BJ) single points at 27 places on that approach, from +30 to -250 kJ/mol over those molecules in their lowest spins, rise by 5 kJ/mol, so there may be a barrier of up to about that, but a search from their top found no saddle of this reaction."}]}, {"whole_spin": "triplet", "tries": 276, "path": "None was found, which doesn't show that the reaction is slow."}], "rates": {"whole_spin": "singlet", "no_saddle": "The methods enter only by the reaction's free energy, so their agreement says nothing of the rate's error.", "°C": [100, 200, 300, 400], "log10_rate_constant_cm3_per_molecule_and_s": {"hard spheres": [-9.6, -9.5, -9.5, -9.4]}, "ωB97M-V_log10_chance_per_collision": [0.0, 0.0, 0.0, 0.0], "ωB97M-V_limited_at_300_°C_by": "the reactants' meeting, so this is only a ceiling, and the need to line up can make the real rate far lower"}, "doubts": ["A single product has to lose its energy in collisions, so at a reactor's low pressure the rate can be far lower, or the product may fall apart in another way.", "An open 5d shell has strong spin–orbit coupling, which is left out, and can move these energies by tens of kJ/mol.", "Some of these results are doubtful; see the notes after them."], "notes_on_the_results": {"doubts": ["A stage of the singlet path has no saddle in DFT, and its rate takes that stage to be no bottleneck.", "The rate is the singlet path's, which the reactants in their lowest spins can reach only by a change of spin. That crossing wasn't calculated, and can make it far slower."]}, "run_times": ["search over shapes, conformers and spins, with the learned potential OrbMol-v2, 3 runs (2 to 24 atoms): 14 to 292 s each on 4 vCPUs (AMD EPYC).", "ωB97X-D3(BJ) relaxations and vibrations, and single points in four functionals, in PySCF, 2 runs (22 to 24 atoms): 4,456 to 6,765 s each on 8 vCPUs (AMD EPYC).", "ωB97X-D3(BJ) relaxations and vibrations, and single points in four functionals, in PySCF (2 atoms): 10 s on 4 vCPUs (AMD EPYC).", "search for a reaction's path, with the learned potential OrbMol-v2, 3 runs (24 atoms): 490 to 1,959 s each on 16 vCPUs (AMD EPYC, Intel Xeon).", "ωB97X-D3(BJ) single points along a path, and a saddle search from its top, in PySCF (24 atoms): 5,700 s on 8 vCPUs (Intel Xeon)."]}